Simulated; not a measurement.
{"series": "On LiF(100), one Li atom takes one CO after another", "what_changes": "their number", "about": "These values are gathered from the members' own records, and the series may have further members that aren't given here. A pair of members is compared in the methods that have both. The methods disagree on it if two put it in opposite orders, each by more than any stated margin, and it's otherwise too close to tell if one is within that margin. Signs are counted likewise. A percentage is null where the mean size is within the margin. Agreement between methods doesn't show that they're right.", "quantities": [{"quantity": "the energy to take up the last ligand, in eV", "methods_and_checks": ["A model of a step in thermal atomic layer etching. Materials and reagents are varied systematically, so this pair needn't be a known or workable etch. Each value is the energy of its equation's right side less the left, so a large positive one is a very unfavourable step. What isn't in square brackets is a gas. Each gas is the one written molecule, though some would condense or form dimers, as those of Al and Ga do strongly. Plane-wave PAW DFT, with no zero-point terms. Learned potentials proposed the structures, r²SCAN+rVV10 converged them, and any other method is a single point on those. RPBE has no dispersion term, so can put a state that dispersion binds, as it does a large adsorbed molecule, far too high. This sort of step hasn't been checked against measurements on surfaces. With two or more ligands on the atom, one search alone can miss a far lower form. "], "members": [{"member": "1", "note": "[surface] + CO → [Li with 1 CO].", "r²SCAN+rVV10": -0.16, "HSE06-D3(BJ)": -0.19, "rev-vdW-DF2": -0.12, "RPBE": 0.07, "ωB97M-V": -0.14}, {"member": "2", "note": "[Li with 1 CO] + CO → [Li with 2 CO]. With 2 CO, the Li atom has moved 3.7 Å from its site, and is already partly removed. In r²SCAN+rVV10 the last CO's uptake costs energy. Only forms that hold it on this Li atom were counted, so that state may be a forced one, whose energy includes the cost of opening the site, or a lower form was missed. The bonds that tie the atom to the surface fall from 5 to 2. By a learned potential, the surface with 2 CO on its Li atom is metastable by about 1.9 eV.", "r²SCAN+rVV10": 1.57, "HSE06-D3(BJ)": 1.56, "rev-vdW-DF2": 1.5, "RPBE": 1.58, "ωB97M-V": 1.63}], "agreement": {"margin": 0.03, "all methods but RPBE": {"on_each_member's_sign": {"agree": 2, "disagree": 0}, "on_each_pair's_order": {"agree": 1, "disagree": 0}}, "all methods": {"on_each_member's_sign": {"agree": 1, "disagree": 1}, "on_each_pair's_order": {"agree": 1, "disagree": 0}}, "HSE06-D3(BJ) against r²SCAN+rVV10": {"on_each_member's_sign": {"agree": 2, "disagree": 0}, "on_each_pair's_order": {"agree": 1, "disagree": 0}, "mean_difference": -0.02, "mean_absolute_difference_as_percent_of_the_mean_size": 2.3, "mean_absolute_difference_in_changes_between_members_as_percent_of_their_mean_size": 1.2}, "rev-vdW-DF2 against r²SCAN+rVV10": {"on_each_member's_sign": {"agree": 2, "disagree": 0}, "on_each_pair's_order": {"agree": 1, "disagree": 0}, "mean_difference": -0.015, "mean_absolute_difference_as_percent_of_the_mean_size": 6.4, "mean_absolute_difference_in_changes_between_members_as_percent_of_their_mean_size": 6.4}, "ωB97M-V against r²SCAN+rVV10": {"on_each_member's_sign": {"agree": 2, "disagree": 0}, "on_each_pair's_order": {"agree": 1, "disagree": 0}, "mean_difference": 0.04, "mean_absolute_difference_as_percent_of_the_mean_size": 4.6, "mean_absolute_difference_in_changes_between_members_as_percent_of_their_mean_size": 2.3}, "RPBE against r²SCAN+rVV10": {"on_each_member's_sign": {"agree": 1, "disagree": 1}, "on_each_pair's_order": {"agree": 1, "disagree": 0}, "mean_difference": 0.12, "mean_absolute_difference_as_percent_of_the_mean_size": 13.9, "mean_absolute_difference_in_changes_between_members_as_percent_of_their_mean_size": 12.7}}}, {"quantity": "the energy for the atom to leave with its ligands, in eV", "methods_and_checks": ["A model of a step in thermal atomic layer etching. Materials and reagents are varied systematically, so this pair needn't be a known or workable etch. Each value is the energy of its equation's right side less the left, so a large positive one is a very unfavourable step. What isn't in square brackets is a gas. Each gas is the one written molecule, though some would condense or form dimers, as those of Al and Ga do strongly. Plane-wave PAW DFT, with no zero-point terms. Learned potentials proposed the structures, r²SCAN+rVV10 converged them, and any other method is a single point on those. RPBE has no dispersion term, so can put a state that dispersion binds, as it does a large adsorbed molecule, far too high. This sort of step hasn't been checked against measurements on surfaces. With two or more ligands on the atom, one search alone can miss a far lower form. "], "members": [{"member": "1", "note": "[Li with 1 CO] → [vacancy] + LiF(CO).", "r²SCAN+rVV10": 3.94, "HSE06-D3(BJ)": 4.07, "rev-vdW-DF2": 3.54, "RPBE": 2.88, "ωB97M-V": 3.94}, {"member": "2", "note": "[Li with 2 CO] → [vacancy] + LiF(CO)₂. With 2 CO, the Li atom has moved 3.7 Å from its site, and is already partly removed. In r²SCAN+rVV10 the last CO's uptake costs energy. Only forms that hold it on this Li atom were counted, so that state may be a forced one, whose energy includes the cost of opening the site, or a lower form was missed. The bonds that tie the atom to the surface fall from 5 to 2. By a learned potential, the surface with 2 CO on its Li atom is metastable by about 1.9 eV.", "r²SCAN+rVV10": 2.01, "HSE06-D3(BJ)": 2.19, "rev-vdW-DF2": 1.72, "RPBE": 1.04, "ωB97M-V": 2.04}], "agreement": {"margin": 0.03, "all methods but RPBE": {"on_each_member's_sign": {"agree": 2, "disagree": 0}, "on_each_pair's_order": {"agree": 1, "disagree": 0}}, "all methods": {"on_each_member's_sign": {"agree": 2, "disagree": 0}, "on_each_pair's_order": {"agree": 1, "disagree": 0}}, "HSE06-D3(BJ) against r²SCAN+rVV10": {"on_each_member's_sign": {"agree": 2, "disagree": 0}, "on_each_pair's_order": {"agree": 1, "disagree": 0}, "mean_difference": 0.155, "mean_absolute_difference_as_percent_of_the_mean_size": 5.2, "mean_absolute_difference_in_changes_between_members_as_percent_of_their_mean_size": 2.6}, "rev-vdW-DF2 against r²SCAN+rVV10": {"on_each_member's_sign": {"agree": 2, "disagree": 0}, "on_each_pair's_order": {"agree": 1, "disagree": 0}, "mean_difference": -0.345, "mean_absolute_difference_as_percent_of_the_mean_size": 11.6, "mean_absolute_difference_in_changes_between_members_as_percent_of_their_mean_size": 5.7}, "ωB97M-V against r²SCAN+rVV10": {"on_each_member's_sign": {"agree": 2, "disagree": 0}, "on_each_pair's_order": {"agree": 1, "disagree": 0}, "mean_difference": 0.015, "mean_absolute_difference_as_percent_of_the_mean_size": 0.5, "mean_absolute_difference_in_changes_between_members_as_percent_of_their_mean_size": 1.6}, "RPBE against r²SCAN+rVV10": {"on_each_member's_sign": {"agree": 2, "disagree": 0}, "on_each_pair's_order": {"agree": 1, "disagree": 0}, "mean_difference": -1.01, "mean_absolute_difference_as_percent_of_the_mean_size": 34.1, "mean_absolute_difference_in_changes_between_members_as_percent_of_their_mean_size": 4.7}}}, {"quantity": "the energy of the whole removal from this site, in eV", "methods_and_checks": ["A model of a step in thermal atomic layer etching. Materials and reagents are varied systematically, so this pair needn't be a known or workable etch. Each value is the energy of its equation's right side less the left, so a large positive one is a very unfavourable step. What isn't in square brackets is a gas. Each gas is the one written molecule, though some would condense or form dimers, as those of Al and Ga do strongly. Plane-wave PAW DFT, with no zero-point terms. Learned potentials proposed the structures, r²SCAN+rVV10 converged them, and any other method is a single point on those. RPBE has no dispersion term, so can put a state that dispersion binds, as it does a large adsorbed molecule, far too high. This sort of step hasn't been checked against measurements on surfaces. With two or more ligands on the atom, one search alone can miss a far lower form. "], "members": [{"member": "1", "note": "[surface] + CO → [vacancy] + LiF(CO).", "r²SCAN+rVV10": 3.78, "HSE06-D3(BJ)": 3.88, "rev-vdW-DF2": 3.42, "RPBE": 2.95, "ωB97M-V": 3.8}, {"member": "2", "note": "[surface] + 2 CO → [vacancy] + LiF(CO)₂.", "r²SCAN+rVV10": 3.42, "HSE06-D3(BJ)": 3.56, "rev-vdW-DF2": 3.09, "RPBE": 2.69, "ωB97M-V": 3.53}], "agreement": {"margin": 0.03, "all methods but RPBE": {"on_each_member's_sign": {"agree": 2, "disagree": 0}, "on_each_pair's_order": {"agree": 1, "disagree": 0}}, "all methods": {"on_each_member's_sign": {"agree": 2, "disagree": 0}, "on_each_pair's_order": {"agree": 1, "disagree": 0}}, "HSE06-D3(BJ) against r²SCAN+rVV10": {"on_each_member's_sign": {"agree": 2, "disagree": 0}, "on_each_pair's_order": {"agree": 1, "disagree": 0}, "mean_difference": 0.12, "mean_absolute_difference_as_percent_of_the_mean_size": 3.3, "mean_absolute_difference_in_changes_between_members_as_percent_of_their_mean_size": 11.1}, "rev-vdW-DF2 against r²SCAN+rVV10": {"on_each_member's_sign": {"agree": 2, "disagree": 0}, "on_each_pair's_order": {"agree": 1, "disagree": 0}, "mean_difference": -0.345, "mean_absolute_difference_as_percent_of_the_mean_size": 9.6, "mean_absolute_difference_in_changes_between_members_as_percent_of_their_mean_size": 8.3}, "ωB97M-V against r²SCAN+rVV10": {"on_each_member's_sign": {"agree": 2, "disagree": 0}, "on_each_pair's_order": {"agree": 1, "disagree": 0}, "mean_difference": 0.065, "mean_absolute_difference_as_percent_of_the_mean_size": 1.8, "mean_absolute_difference_in_changes_between_members_as_percent_of_their_mean_size": 25.0}, "RPBE against r²SCAN+rVV10": {"on_each_member's_sign": {"agree": 2, "disagree": 0}, "on_each_pair's_order": {"agree": 1, "disagree": 0}, "mean_difference": -0.78, "mean_absolute_difference_as_percent_of_the_mean_size": 21.7, "mean_absolute_difference_in_changes_between_members_as_percent_of_their_mean_size": 27.8}}}, {"quantity": "the energy of the whole removal from the bulk crystal, in eV", "methods_and_checks": ["A model of a step in thermal atomic layer etching. Materials and reagents are varied systematically, so this pair needn't be a known or workable etch. Each value is the energy of its equation's right side less the left, so a large positive one is a very unfavourable step. What isn't in square brackets is a gas. Each gas is the one written molecule, though some would condense or form dimers, as those of Al and Ga do strongly. Plane-wave PAW DFT, with no zero-point terms. Learned potentials proposed the structures, r²SCAN+rVV10 converged them, and any other method is a single point on those. RPBE has no dispersion term, so can put a state that dispersion binds, as it does a large adsorbed molecule, far too high. This sort of step hasn't been checked against measurements on surfaces. With two or more ligands on the atom, one search alone can miss a far lower form. "], "members": [{"member": "1", "note": "[Li's share of the crystal] + CO → LiF(CO).", "r²SCAN+rVV10": 2.62, "HSE06-D3(BJ)": 2.78, "rev-vdW-DF2": 2.36, "RPBE": 2.04, "ωB97M-V": 2.66}, {"member": "2", "note": "[Li's share of the crystal] + 2 CO → LiF(CO)₂.", "r²SCAN+rVV10": 2.26, "HSE06-D3(BJ)": 2.46, "rev-vdW-DF2": 2.03, "RPBE": 1.78, "ωB97M-V": 2.39}], "agreement": {"margin": 0.03, "all methods but RPBE": {"on_each_member's_sign": {"agree": 2, "disagree": 0}, "on_each_pair's_order": {"agree": 1, "disagree": 0}}, "all methods": {"on_each_member's_sign": {"agree": 2, "disagree": 0}, "on_each_pair's_order": {"agree": 1, "disagree": 0}}, "HSE06-D3(BJ) against r²SCAN+rVV10": {"on_each_member's_sign": {"agree": 2, "disagree": 0}, "on_each_pair's_order": {"agree": 1, "disagree": 0}, "mean_difference": 0.18, "mean_absolute_difference_as_percent_of_the_mean_size": 7.4, "mean_absolute_difference_in_changes_between_members_as_percent_of_their_mean_size": 11.1}, "rev-vdW-DF2 against r²SCAN+rVV10": {"on_each_member's_sign": {"agree": 2, "disagree": 0}, "on_each_pair's_order": {"agree": 1, "disagree": 0}, "mean_difference": -0.245, "mean_absolute_difference_as_percent_of_the_mean_size": 10.0, "mean_absolute_difference_in_changes_between_members_as_percent_of_their_mean_size": 8.3}, "ωB97M-V against r²SCAN+rVV10": {"on_each_member's_sign": {"agree": 2, "disagree": 0}, "on_each_pair's_order": {"agree": 1, "disagree": 0}, "mean_difference": 0.085, "mean_absolute_difference_as_percent_of_the_mean_size": 3.5, "mean_absolute_difference_in_changes_between_members_as_percent_of_their_mean_size": 25.0}, "RPBE against r²SCAN+rVV10": {"on_each_member's_sign": {"agree": 2, "disagree": 0}, "on_each_pair's_order": {"agree": 1, "disagree": 0}, "mean_difference": -0.53, "mean_absolute_difference_as_percent_of_the_mean_size": 21.7, "mean_absolute_difference_in_changes_between_members_as_percent_of_their_mean_size": 27.8}}}]}